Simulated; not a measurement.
{"formula": "RbAlH2", "space_group": "Pnma", "property": "Bader charges", "method": {"name": "r²SCAN, with Bader's analysis of the density", "program": "our DFT code", "known_error": "In our tests on over 100 crystals, our DFT code's and VASP's mean charges of an element differed by 0.01 e in the median, and by about 0.3 e at most, in perchlorates, where our DFT code's match a calculation with all the electrons."}, "notes": ["A Bader charge is not an oxidation state: in a salt it's usually smaller, and in an alloy it also counts how the atoms share the space.", "Our own script averages the atoms' charges, and gives any maximum of the density on a bond between two like atoms of a non-metal or metalloid to those atoms.", "The remaining notes are on the crystal's structure and ground state.", "The gap in r²SCAN is typically 20 to 30% too narrow, by our tests."], "structure": {"cell": {"a": 7.493, "b": 4.672, "c": 9.609}, "sites": [["Rb", "4c", 0.1155, 0.25, 0.1718], ["Al", "4c", 0.0681, 0.25, 0.5378], ["H", "4c", 0.1034, 0.25, 0.7101], ["H", "4c", 0.2834, 0.25, 0.4863]], "relaxed_in": "r²SCAN", "starting_structure": "a guess, made by putting other elements into another crystal's structure, and relaxing or resizing it with learned potentials"}, "values": {"mean_charges_e": {"Rb": 0.81, "Al": 0.81, "H": -0.81}, "mean_basin_volumes_Å3": {"Rb": 29.8, "Al": 19.9, "H": 17.1}}, "ground_state": {"method": "r²SCAN", "program": "our DFT code", "energy_above_hull_meV_per_atom": 3, "magnetic_order": "none"}, "run_times": {"this_property": ["Our DFT code, r²SCAN single point with Bader charges (16 atoms, 120 k-points): 24 s on 4 vCPUs (Intel Xeon)."]}}